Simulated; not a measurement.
{"material": "I4mm BaSrTi₂O₆(110) [perovskite (100)] on Cm InGa₃N₄(010) [wurtzite (11-20)]", "family": "junctions of semiconductors and insulators", "design": {"substrate": "InGa3N4", "film": "BaSrTi2O6", "fit": 1}, "method": "One abrupt interface between two stoichiometric slabs in vacuum, at 0 K, with the film strained to the substrate. The bulk runs that line the slabs up are on that build too, but HSE06's edges are from an earlier one, and keep the places that they have there against the middle of r²SCAN+rVV10's gap. Indices are on the axes of each space group's standard setting. Each crystal was relaxed beforehand in r²SCAN+rVV10 in VASP. The learned potential PET-MAD ranked its faces and endings, and with D3 chose the arrangement, and but for magnetic metals and some other magnets set the film's thinning and inner displacements and each slab's far face, which DFT at first holds as they are. On earlier builds of our DFT code (PAW, 480 eV, dipole correction), r²SCAN+rVV10 first relaxed up to 6 Å on each side of the interface, and the same atoms of each slab alone, for up to three pairs of endings. The reported pair is the one that then had the highest work of separation less the cost of its two cuts, which is the potential's less what the bare slabs gain in DFT. Our DFT code's own optimiser moved every atom of the film, in the joined cell and alone, and the substrate's outer layers in the joined cell. The bare substrate stayed as it was. Band edges are those of the unstrained bulk crystals in HSE06, plus any spin–orbit shift, lined up by the atoms' potentials in each slab's middle, and followed to the interface along any field there. The spin–orbit shifts of InGa₃N₄ and BaSrTi₂O₆ are from r²SCAN in VASP.", "check_against_measurements": {"summary": "The valence offsets were compared with published measurements on 103 pairs, whatever face was measured, and the conduction offsets on 40, many of them derived from measured gaps. They were 0.91 and 0.93 eV off (root mean square). Half of the valence offsets were within 0.38 eV, but 19 missed by over 1 eV, and the worst by 3.9 eV. Sorted afterwards, those with a face that is said to be made neutral by a partly filled plane, or with a warning of a field, did no better than predicting no change, and those with a gap of over 6 eV were about 1.2 eV off. The work and the dipole are unchecked. About a fifth of the library was added after this comparison: most of its magnets, ordered alloys and semimetals, every crystal of over 24 atoms, and those with Pr, Nd or a noble gas.", "properties": {"valence offset": {"bar": "missed, with a mean error in a change of 0.92 eV, against a bar of 0.35 and 1.76 for predicting no change", "least_change_taken_as_resolved": "0.95 eV"}, "conduction offset": {"bar": "missed, with a mean error in a change of 0.70 eV, against a bar of 0.35 and 1.42 for predicting no change", "least_change_taken_as_resolved": "0.95 eV"}}}, "known_limit": "Our DFT code often warns that a k-mesh, which is shifted off Γ, lacks the crystal's symmetry. For 107 bulk crystals with that warning, the HSE06 gaps were within 0.1 eV of VASP's. Its effect on the slabs is untested.", "warnings": ["InGa₃N₄ is a small ordered cell, which stands for a crystal whose mixed atoms are usually disordered. Its gap and band edges may differ from a random one's by a few tenths of an eV.", "BaSrTi₂O₆ is a small ordered cell, which stands for a crystal whose mixed atoms are usually disordered. Its gap and band edges may differ from a random one's by a few tenths of an eV.", "Nothing tests how far the two crystals would react in time, or whether this interface could be grown. Other faces, endings or oxygen contents can give very different values."], "caution": "Some of these results are doubtful; see the notes after them.", "substrate": {"formula": "InGa3N4", "space_group": "Cm", "lattice_lengths_A": [12.058, 3.263, 5.677], "face": "(010)", "cells_in_the_ending": 1, "outer_planes_before_relaxing": "InGa₃N₄, InGa₃N₄ at 1.6 Å", "on_the_relaxed_bare_face": "each element's outermost atom lies at a depth of 0.0 Å for N, 0.1 Å for In and 0.4 Å for Ga", "hse06_gap_eV": 2.19, "r2scan_rvv10_gap_without_spin_orbit_coupling_eV": 1.38, "spin_orbit_coupling_included": true, "bare_ionisation_energy_eV": 6.16, "bare_electron_affinity_eV": 3.97}, "film": {"formula": "BaSrTi2O6", "space_group": "I4mm", "lattice_lengths_A": [5.577, 5.577, 7.928], "face": "(110)", "cells_in_the_ending": 1, "outer_planes_before_relaxing": "Ti₂O₄, BaSrO₂ at 2.0 Å", "on_the_relaxed_bare_face": "each element's outermost atom lies at a depth of 0.0 Å for O, 0.1 Å for Ti, 1.9 Å for Sr and 1.9 Å for Ba", "note": "The lattice lengths are the unstrained crystal's, and the bare levels the strained film's.", "hse06_gap_eV": 3.31, "r2scan_rvv10_gap_without_spin_orbit_coupling_eV": 2.23, "spin_orbit_coupling_included": true, "bare_ionisation_energy_eV": 7.24, "bare_electron_affinity_eV": 3.93}, "fit": "2 cells of BaSrTi₂O₆(110) on 1 of InGa₃N₄(010), with [1-11] along [001], in 60.5 Å² and 212 atoms; the film is strained by +1.5% and −4.6% in the plane, and started at +2.2% along its normal", "values": {"valence_offset_eV": -0.93, "conduction_offset_eV": 0.19, "work_of_separation_J_per_m2": 2.23, "shortest_distance_across_A": 1.98, "interface_dipole_eV": 0.15, "alignment": "straddling (type I), with the lower conduction edge in InGa₃N₄ and the higher valence edge in InGa₃N₄"}, "standard_errors": {}, "definitions": {"valence_offset_eV": "The film's valence edge less the substrate's.", "conduction_offset_eV": "The film's conduction edge less the substrate's.", "work_of_separation_J_per_m2": "The energy to part the interface into two relaxed slabs, with the film still strained.", "shortest_distance_across_A": "The shortest distance between an atom of the substrate and one of the film.", "interface_dipole_eV": "How far joining raises the film's levels against the substrate's, from where a common vacuum level puts them."}, "search": ["the learned potential PET-MAD, with D3's dispersion, relaxed 32 placings of 2 pairs of endings, and has a work of separation of 2.22 J/m² for this one", "InGa₃N₄ ends, before relaxing and in one cell of its face, in InGa₃N₄, InGa₃N₄ at 1.6 Å", "BaSrTi₂O₆ ends, before relaxing and in one cell of its face, in Ti₂O₄, BaSrO₂ at 2.0 Å", "InGa₃N₄'s indices are on its ordered cell's axes, and its (010) is the (11-20) face of its parent wurtzite", "BaSrTi₂O₆'s indices are on its ordered cell's axes, and its (110) is the (100) face of its parent perovskite"], "other_endings": ["ranked behind, while the films were nearly rigid, was the pair with BaSrTi₂O₆ ending in BaSrO₂, Ti₂O₄ at 2.0 Å", "only the first pair of endings had its film freed, so the others' values aren't given"], "bonding": "shortest distance across 1.98 Å (Ti–N, the film's atom first); contacts within 1.17 times their covalent radii and 0.7 Å of both atoms' shortest: Ti–N 6.6 per nm² at 1.98–2.16 Å, O–Ga 3.3 per nm² at 2.01–2.02 Å, O–In 3.3 per nm² at 2.23–2.28 Å", "structure": {"cell_A": [[5.677, 0.0, 0.0], [0.051, 10.665, 0.0], [0.0, 0.0, 56.0]], "symbols": "In Ga Ga Ga N N N N In Ga Ga Ga N N N N In Ga Ga Ga N N N N In Ga Ga Ga N N N N In Ga Ga Ga N N N N In Ga Ga Ga N N N N In Ga Ga Ga N N N N In Ga Ga Ga N N N N In Ga Ga Ga N N N N In Ga Ga Ga N N N N In Ga Ga Ga N N N N In Ga Ga Ga N N N N In Ga Ga Ga N N N N In Ga Ga Ga N N N N Ba Sr O O O Ti Ti O O O Ba Sr O O O Ti Ti O O O Ba Sr O O O Ti Ti O O O Ba Sr O O O Ti Ti O O O Ba Sr O O O Ti Ti O O O Ba Sr O O O Ti Ti O O O Ba Sr O O O Ti Ti O O O Ba Sr O O O Ti Ti O O O Ba Sr O O O Ti Ti O O O Ba Sr O O O Ti Ti O O O", "substrate_atoms": 112, "positions_from_the_learned_potential_A": [[2.76, 5.26, 7.53], [1.18, 2.55, 7.83], [2.64, 10.59, 7.8], [1.16, 7.87, 7.88], [2.9, 3.23, 7.59], [0.99, 0.77, 7.37], [2.8, 8.75, 7.72], [0.87, 6.09, 7.53], [5.63, 0.02, 9.05], [3.83, 8.04, 9.19], [5.7, 5.36, 9.12], [3.82, 2.66, 9.17], [5.69, 8.57, 9.24], [3.92, 6.1, 9.08], [0.02, 3.35, 9.18], [3.65, 0.7, 9.19], [2.88, 5.35, 10.78], [0.97, 2.7, 10.85], [2.79, 0.01, 10.83], [0.98, 7.96, 10.86], [2.87, 3.22, 10.82], [1.02, 0.77, 10.76], [2.85, 8.67, 10.84], [0.86, 6.0, 10.8], [0.0, 0.0, 12.44], [3.82, 8.04, 12.44], [5.67, 5.35, 12.44], [3.78, 2.62, 12.44], [0.04, 8.54, 12.44], [3.91, 6.12, 12.44], [5.66, 3.35, 12.44], [3.67, 0.67, 12.44], [2.87, 5.33, 14.07], [0.95, 2.71, 14.07], [2.81, 0.02, 14.07], [0.97, 7.96, 14.07], [2.86, 3.21, 14.07], [1.05, 0.78, 14.07], [2.85, 8.68, 14.07], [0.86, 6.0, 14.07], [0.0, 0.0, 15.7], [3.82, 8.04, 15.7], [5.67, 5.35, 15.7], [3.78, 2.62, 15.7], [0.04, 8.54, 15.7], [3.91, 6.12, 15.7], [5.66, 3.35, 15.7], [3.67, 0.67, 15.7], [2.87, 5.33, 17.33], [0.95, 2.71, 17.33], [2.81, 0.02, 17.33], [0.97, 7.96, 17.33], [2.86, 3.21, 17.33], [1.05, 0.78, 17.33], [2.85, 8.68, 17.33], [0.86, 6.0, 17.33], [0.0, 0.0, 18.96], [3.82, 8.04, 18.96], [5.67, 5.35, 18.96], [3.78, 2.62, 18.96], [0.04, 8.54, 18.96], [3.91, 6.12, 18.96], [5.66, 3.35, 18.96], [3.67, 0.67, 18.96], [2.87, 5.33, 20.6], [0.95, 2.71, 20.6], [2.81, 0.02, 20.6], [0.97, 7.96, 20.6], [2.86, 3.21, 20.6], [1.05, 0.78, 20.6], [2.85, 8.68, 20.6], [0.86, 6.0, 20.6], [0.0, 0.0, 22.23], [3.82, 8.04, 22.23], [5.67, 5.35, 22.23], [3.78, 2.62, 22.23], [0.04, 8.54, 22.23], [3.91, 6.12, 22.23], [5.66, 3.35, 22.23], [3.67, 0.67, 22.23], [2.87, 5.33, 23.86], [0.95, 2.71, 23.86], [2.81, 0.02, 23.86], [0.97, 7.96, 23.86], [2.86, 3.21, 23.86], [1.05, 0.78, 23.86], [2.85, 8.68, 23.86], [0.86, 6.0, 23.86], [0.03, 0.01, 25.54], [3.83, 8.03, 25.41], [5.65, 5.36, 25.49], [3.82, 2.64, 25.45], [0.05, 8.55, 25.49], [3.88, 6.1, 25.54], [5.69, 3.36, 25.47], [3.7, 0.68, 25.46], [2.76, 5.32, 27.15], [1.01, 2.7, 27.05], [2.86, 0.03, 27.07], [1.0, 8.0, 27.11], [2.89, 3.22, 27.13], [1.09, 0.78, 27.2], [2.85, 8.71, 27.05], [0.79, 6.06, 27.18], [0.27, 0.19, 29.05], [4.01, 8.05, 28.39], [5.47, 5.31, 28.68], [3.97, 2.55, 28.59], [0.07, 8.67, 28.66], [3.77, 6.22, 28.74], [0.02, 3.41, 28.53], [3.78, 0.66, 28.61], [3.27, 3.26, 48.63], [0.43, 5.93, 48.35], [3.33, 5.92, 48.6], [0.45, 3.25, 48.6], [1.87, 1.92, 46.66], [3.24, 0.59, 46.65], [0.42, 3.26, 46.65], [4.7, 1.93, 46.65], [1.89, 4.58, 46.66], [4.72, 4.59, 46.65], [0.45, 5.92, 44.61], [3.26, 3.26, 44.61], [0.45, 3.26, 44.65], [3.31, 5.92, 44.65], [4.72, 4.58, 42.67], [0.41, 3.27, 42.59], [3.23, 0.6, 42.59], [1.9, 4.57, 42.69], [4.72, 1.91, 42.67], [1.88, 1.93, 42.7], [3.27, 3.26, 40.62], [0.43, 5.93, 40.6], [3.28, 5.93, 40.69], [0.46, 3.25, 40.69], [1.87, 1.91, 38.64], [3.23, 0.6, 38.56], [0.4, 3.27, 38.56], [4.72, 1.91, 38.66], [1.89, 4.58, 38.64], [4.73, 4.59, 38.67], [0.45, 5.93, 36.59], [3.25, 3.26, 36.58], [0.43, 3.26, 36.66], [3.32, 5.92, 36.66], [4.71, 4.57, 34.62], [0.41, 3.26, 34.59], [3.22, 0.59, 34.57], [1.87, 4.6, 34.64], [4.74, 1.91, 34.59], [1.89, 1.96, 34.68], [3.28, 3.24, 32.62], [0.41, 5.92, 32.65], [3.27, 5.88, 32.65], [0.48, 3.23, 32.59], [1.49, 1.65, 30.41], [3.24, 0.48, 30.5], [0.47, 3.24, 30.55], [4.39, 2.23, 30.55], [2.11, 4.39, 30.47], [5.07, 4.88, 30.62], [3.29, 8.59, 48.63], [0.4, 0.59, 48.35], [3.31, 0.59, 48.6], [0.47, 8.59, 48.6], [1.89, 7.25, 46.66], [3.27, 5.92, 46.65], [0.44, 8.59, 46.65], [4.73, 7.26, 46.65], [1.91, 9.91, 46.66], [4.75, 9.92, 46.65], [0.42, 0.59, 44.61], [3.29, 8.59, 44.61], [0.48, 8.59, 44.65], [3.28, 0.59, 44.65], [4.74, 9.91, 42.67], [0.43, 8.6, 42.59], [3.26, 5.94, 42.59], [1.92, 9.9, 42.69], [4.74, 7.24, 42.67], [1.91, 7.26, 42.7], [3.3, 8.6, 40.62], [0.4, 0.6, 40.6], [3.26, 0.6, 40.69], [0.49, 8.58, 40.69], [1.89, 7.25, 38.64], [3.26, 5.94, 38.56], [0.43, 8.6, 38.56], [4.75, 7.24, 38.66], [1.92, 9.91, 38.64], [4.76, 9.93, 38.67], [0.42, 0.6, 36.59], [3.28, 8.59, 36.58], [0.46, 8.6, 36.66], [3.29, 0.58, 36.66], [4.73, 9.92, 34.61], [0.44, 8.59, 34.58], [3.25, 5.92, 34.59], [1.91, 9.94, 34.69], [4.76, 7.24, 34.6], [1.94, 7.28, 34.68], [3.29, 8.61, 32.63], [0.46, 0.59, 32.68], [3.14, 0.61, 32.64], [0.58, 8.62, 32.7], [1.77, 7.08, 30.69], [3.21, 5.89, 30.62], [0.43, 8.42, 30.63], [4.67, 7.4, 30.89], [2.06, 9.78, 30.41], [4.94, 10.15, 30.86]], "relaxed_positions_A": [[2.76, 5.26, 7.53], [1.18, 2.55, 7.83], [2.64, 10.59, 7.8], [1.16, 7.87, 7.88], [2.9, 3.23, 7.59], [0.99, 0.77, 7.37], [2.8, 8.75, 7.72], [0.87, 6.09, 7.53], [5.63, 0.02, 9.05], [3.83, 8.04, 9.19], [5.7, 5.36, 9.12], [3.82, 2.66, 9.17], [5.69, 8.57, 9.24], [3.92, 6.1, 9.08], [0.02, 3.35, 9.18], [3.65, 0.7, 9.19], [2.88, 5.35, 10.78], [0.97, 2.7, 10.85], [2.79, 0.01, 10.83], [0.98, 7.96, 10.86], [2.87, 3.22, 10.82], [1.02, 0.77, 10.76], [2.85, 8.67, 10.84], [0.86, 6.0, 10.8], [0.0, 0.0, 12.44], [3.82, 8.04, 12.44], [5.67, 5.35, 12.44], [3.78, 2.62, 12.44], [0.04, 8.54, 12.44], [3.91, 6.12, 12.44], [5.66, 3.35, 12.44], [3.67, 0.67, 12.44], [2.87, 5.33, 14.07], [0.95, 2.71, 14.07], [2.81, 0.02, 14.07], [0.97, 7.96, 14.07], [2.86, 3.21, 14.07], [1.05, 0.78, 14.07], [2.85, 8.68, 14.07], [0.86, 6.0, 14.07], [0.0, 0.0, 15.7], [3.82, 8.04, 15.7], [5.67, 5.35, 15.7], [3.78, 2.62, 15.7], [0.04, 8.54, 15.7], [3.91, 6.12, 15.7], [5.66, 3.35, 15.7], [3.67, 0.67, 15.7], [2.87, 5.33, 17.33], [0.95, 2.71, 17.33], [2.81, 0.02, 17.33], [0.97, 7.96, 17.33], [2.86, 3.21, 17.33], [1.05, 0.78, 17.33], [2.85, 8.68, 17.33], [0.86, 6.0, 17.33], [0.0, 0.0, 18.96], [3.82, 8.04, 18.96], [5.67, 5.35, 18.96], [3.78, 2.62, 18.96], [0.04, 8.54, 18.96], [3.91, 6.12, 18.96], [5.66, 3.35, 18.96], [3.67, 0.67, 18.96], [2.87, 5.33, 20.6], [0.95, 2.71, 20.6], [2.81, 0.02, 20.6], [0.97, 7.96, 20.6], [2.86, 3.21, 20.6], [1.05, 0.78, 20.6], [2.85, 8.68, 20.6], [0.86, 6.0, 20.6], [0.0, 0.0, 22.23], [3.82, 8.04, 22.23], [5.67, 5.35, 22.23], [3.78, 2.62, 22.23], [0.04, 8.54, 22.23], [3.91, 6.12, 22.23], [5.66, 3.35, 22.23], [3.67, 0.67, 22.23], [2.87, 5.33, 23.86], [0.95, 2.71, 23.86], [2.81, 0.02, 23.86], [0.97, 7.96, 23.86], [2.86, 3.21, 23.86], [1.05, 0.78, 23.86], [2.85, 8.68, 23.86], [0.86, 6.0, 23.86], [0.03, 0.01, 25.55], [3.84, 8.03, 25.43], [5.65, 5.36, 25.5], [3.81, 2.64, 25.47], [0.05, 8.55, 25.47], [3.88, 6.1, 25.53], [5.69, 3.36, 25.45], [3.7, 0.69, 25.45], [2.76, 5.33, 27.18], [1.02, 2.7, 27.06], [2.87, 0.03, 27.07], [1.0, 8.0, 27.11], [2.89, 3.22, 27.12], [1.11, 0.78, 27.18], [2.86, 8.71, 27.05], [0.79, 6.06, 27.18], [0.29, 0.21, 29.04], [3.99, 8.06, 28.45], [5.48, 5.31, 28.7], [3.97, 2.57, 28.61], [0.07, 8.69, 28.64], [3.79, 6.22, 28.74], [0.01, 3.41, 28.51], [3.81, 0.66, 28.59], [3.29, 3.23, 48.63], [0.48, 5.95, 48.34], [3.3, 5.92, 48.59], [0.46, 3.27, 48.6], [1.86, 1.93, 46.63], [3.28, 0.59, 46.63], [0.45, 3.26, 46.71], [4.71, 1.94, 46.65], [1.89, 4.58, 46.63], [4.73, 4.59, 46.64], [0.46, 5.93, 44.59], [3.28, 3.24, 44.61], [0.45, 3.27, 44.59], [3.32, 5.91, 44.59], [4.74, 4.6, 42.59], [0.42, 3.25, 42.68], [3.25, 0.59, 42.58], [1.9, 4.59, 42.62], [4.73, 1.93, 42.61], [1.89, 1.94, 42.64], [3.28, 3.25, 40.63], [0.44, 5.93, 40.64], [3.3, 5.92, 40.59], [0.48, 3.26, 40.6], [1.89, 1.93, 38.61], [3.24, 0.58, 38.56], [0.42, 3.25, 38.7], [4.73, 1.93, 38.65], [1.92, 4.58, 38.58], [4.75, 4.6, 38.63], [0.46, 5.92, 36.64], [3.27, 3.25, 36.65], [0.43, 3.26, 36.59], [3.35, 5.91, 36.59], [4.74, 4.58, 34.58], [0.43, 3.25, 34.71], [3.24, 0.59, 34.55], [1.88, 4.61, 34.62], [4.76, 1.9, 34.57], [1.92, 1.96, 34.68], [3.31, 3.25, 32.64], [0.42, 5.9, 32.68], [3.28, 5.88, 32.6], [0.52, 3.21, 32.52], [1.5, 1.61, 30.38], [3.27, 0.48, 30.48], [0.51, 3.25, 30.6], [4.38, 2.22, 30.55], [2.15, 4.36, 30.43], [5.11, 4.88, 30.63], [3.32, 8.61, 48.62], [0.45, 0.56, 48.33], [3.28, 0.59, 48.58], [0.49, 8.58, 48.58], [1.9, 7.25, 46.63], [3.3, 5.92, 46.7], [0.48, 8.59, 46.63], [4.72, 7.26, 46.64], [1.92, 9.91, 46.63], [4.75, 9.93, 46.64], [0.44, 0.58, 44.59], [3.31, 8.6, 44.58], [0.48, 8.58, 44.64], [3.3, 0.6, 44.64], [4.76, 9.93, 42.63], [0.45, 8.59, 42.58], [3.27, 5.92, 42.68], [1.93, 9.92, 42.65], [4.75, 7.25, 42.61], [1.92, 7.26, 42.64], [3.31, 8.59, 40.61], [0.41, 0.58, 40.61], [3.28, 0.59, 40.66], [0.51, 8.59, 40.66], [1.92, 7.26, 38.6], [3.27, 5.92, 38.68], [0.44, 8.58, 38.57], [4.76, 7.26, 38.65], [1.94, 9.92, 38.63], [4.78, 9.94, 38.68], [0.43, 0.59, 36.63], [3.29, 8.59, 36.61], [0.45, 8.59, 36.67], [3.33, 0.6, 36.67], [4.75, 9.92, 34.61], [0.45, 8.59, 34.57], [3.27, 5.91, 34.67], [1.93, 9.94, 34.71], [4.78, 7.24, 34.59], [1.95, 7.28, 34.68], [3.3, 8.6, 32.63], [0.46, 0.61, 32.7], [3.15, 0.6, 32.64], [0.6, 8.62, 32.69], [1.75, 7.06, 30.66], [3.21, 5.87, 30.65], [0.44, 8.42, 30.61], [4.67, 7.41, 30.86], [2.11, 9.76, 30.37], [4.97, 10.14, 30.86]], "largest_force_eV_per_A": 0.036}, "notes_on_the_results": {"warnings": ["Alone, the slab of BaSrTi₂O₆ carries a field, by which its bare levels were moved 0.13 eV.", "The film is thin, and has vacuum above it, so one under an electrode could keep more polarisation. Where the cell is wide enough, it may have lost its field by splitting into columns that are polarised in opposite directions, in a pattern that depends on the cell and can differ between the joined cell and the film alone. The comparison with measurements had nearly rigid films, and doesn't test a freed one.", "The pairs of endings were ranked with nearly rigid films, and another could come first if its film were freed too. The standard errors don't allow for that, or for a tie."]}, "run_times": ["structure search with the learned potential PET-MAD and D3 (212 atoms): 737 s on 16 vCPUs (AMD EPYC).", "r²SCAN+rVV10 potentials and edges of a bulk crystal in our DFT code, 2 runs (8 to 10 atoms): 10 to 13 s each on 16 vCPUs (AMD EPYC).", "HSE06 band edges of a bulk crystal in our DFT code, 2 runs (8 to 10 atoms): 9 to 11 s each on 16 vCPUs (AMD EPYC, Intel Xeon).", "r²SCAN+rVV10 relaxation of a slab in our DFT code, 4 runs (100 to 212 atoms): 255 to 3,388 s each on 16 vCPUs (Intel Xeon).", "r²SCAN+rVV10 single point of a slab in our DFT code, 4 runs (100 to 212 atoms): 55 to 364 s each on 16 vCPUs (AMD EPYC, Intel Xeon).", "r²SCAN+rVV10 relaxation of a slab in our DFT code (100 atoms): 805 s on 16 vCPUs (Intel Xeon).", "r²SCAN+rVV10 single point of a slab in our DFT code (100 atoms): 484 s on 16 vCPUs (Intel Xeon).", "r²SCAN+rVV10 single point of a slab in our DFT code, 2 runs (212 atoms): 337 to 473 s each on 16 vCPUs (Intel Xeon).", "r²SCAN+rVV10 single point of a slab in our DFT code, 3 runs (100 to 112 atoms): 124 to 178 s each on 8 vCPUs (Intel Xeon).", "potentials and band edges of a bulk crystal in our DFT code, in r²SCAN+rVV10, 2 runs (8 to 10 atoms): 8 to 9 s each on 16 vCPUs (AMD EPYC, Intel Xeon).", "r²SCAN+rVV10 relaxation of a slab in our DFT code, by its own optimiser, 2 runs (100 to 212 atoms): 185 to 856 s each on 32 vCPUs (Intel Xeon).", "HSE06 band edges of InGa₃N₄, at listed points and over the zone, in our DFT code (8 atoms): 11 s on 16 vCPUs (Intel Xeon).", "HSE06 band edges of BaSrTi₂O₆, at listed points and over the zone, in our DFT code (10 atoms): 16 s on 16 vCPUs (AMD EPYC)."]}